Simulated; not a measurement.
{"formula": "Mn3Rh5", "space_group": "Amm2", "property": "plasma frequency and Fermi velocity", "method": {"name": "r²SCAN", "program": "The DFT code and BoltzTraP2 26.3.1", "known_error": "In our tests on 28 metals, its plasma frequencies missed the measured ones by 13% in the median and were mostly too high, most of all in the magnets Fe and FeSn, at 1.7 and 2.6 times the measured."}, "notes": ["BoltzTraP2 interpolated the bands from 812 irreducible k-points. The sums over the Fermi surface are at 300 K, without spin–orbit coupling. The plasma frequency is Drude's, unscreened. All electrons are taken to have one mean free path λ, which isn't calculated. Correlations that make electrons heavier are left out.", "These are the figures of the magnetic order that is given, and can change much with that order.", "The remaining notes are on the crystal's structure and ground state.", "r²SCAN can give a metal moments that are too large, or that the real one lacks, and can choose the wrong order.", "r²SCAN's large moments on Mn made several metals' volumes over 5% too large in our tests."], "structure": {"cell": {"a": 4.328, "b": 5.498, "c": 9.262}, "sites": [["Mn", "2a", 0, 0, 0.004], ["Mn", "2a", 0, 0, 0.5], ["Mn", "2b", 0.5, 0, 0.6792], ["Rh", "2b", 0.5, 0, 0.1762], ["Rh", "4d", 0, 0.2495, 0.7523], ["Rh", "4e", 0.5, 0.2508, 0.4271]], "relaxed_in": "r²SCAN", "starting_structure": "a guess, made by putting other elements into another crystal's structure, and relaxing or resizing it with learned potentials"}, "values": {"plasma_frequency_eV": 3.56, "rms_fermi_velocity_1e5_m_per_s": 2.39, "resistivity_times_mean_free_path_1e-16_ohm_m2": 10.8, "lowest_plasma_frequency_eV": 3.21, "highest_plasma_frequency_eV": 4.03, "resistivity_times_mean_free_path_along_best_axis_1e-16_ohm_m2": 8.81, "resistivity_times_mean_free_path_along_worst_axis_1e-16_ohm_m2": 13.6, "spin_polarisation_of_current_percent": -7}, "ground_state": {"method": "r²SCAN", "program": "dft", "energy_above_hull_meV_per_atom": 40, "magnetic_order": "ferrimagnetic"}, "notes_on_the_results": {"notes": ["The plasma frequency is 4.03 eV along b, 3.38 along a and 3.21 along c, with a root mean square of 3.56.", "The resistivity times λ is 8.81 × 10⁻¹⁶ Ω m² along b, 10.9 along a and 13.6 along c, with a harmonic mean of 10.8.", "The mean plasma frequency is 2.42 eV for the majority spin and 2.61 eV for the minority spin, which add in squares. In these sums the two spins have 0.78 and 0.38 states per eV and atom, with root-mean-square velocities of 1.99 and 3.05 × 10⁵ m/s. With one relaxation time, the current's spin polarisation is 7%, in favour of the minority spin."]}, "run_times": {"this_property": ["r²SCAN single point with band energies, 6 runs (8 atoms, 768 k-points, spin-polarised): from 28 s (bands at 135 k-points) to 53 s (bands at 406 k-points) on 16 vCPUs, summing to 3.6 min.", "BoltzTraP2, band interpolation and Boltzmann transport, 3 runs (8 atoms): from 8 s (16 bands, 135 irreducible k-points) to 14 s (17 bands, 812 irreducible k-points) on 4 vCPUs (AMD EPYC), summing to 31 s.", "Together these used 59 vCPU-minutes."]}}